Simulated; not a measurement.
{"material": "amorphous Si₇₉Sc₂₁ oxynitride with 28% N", "family": "silicate, aluminate and oxynitride glasses", "design": {"Al": 0, "Mg": 0, "Sr": 0, "La": 0, "Y": 0, "Sc": 21, "Ta": 0, "Ti": 0, "nitrogen": 28}, "nominal_atomic_percent": {"Si": 29.67, "Sc": 7.89, "O": 44.96, "N": 17.48}, "method": "One small cell of this glass, which a learned potential quenched from the melt. r²SCAN in the DFT code relaxed the atoms without spin, in a cell whose volume the potential had set, and HSE06 was run on the result. A gap lies between a cell's highest filled and lowest empty levels at Γ, so tail and defect states count. The formation energy is from the elements' crystals and O₂ and N₂ molecules, with no correction. The quench is many orders of magnitude faster than any real melt's, and the glass has no hydrogen or pores, so a deposited film may be denser or lighter. This composition may crystallise, unmix or lose nitrogen when it is really melted.", "check_against_measurements": "None of these values has been checked against measurements.", "atoms_in_the_cell": {"N": 14, "O": 36, "Sc": 6, "Si": 24}, "shows_crystalline_order": false, "formation_energy_ev_per_atom": -2.482, "r2scan_gap_ev": 3.367, "hse06_gap_ev": 4.545, "relaxation": {"converged": true, "steps": 6, "energy_change_ev": -0.088, "largest_force_left_ev_per_angstrom": 0.041}, "structure_from_the_learned_potential": {"cubic_cell_side_angstrom": 10.113, "positions_angstrom": {"N": [[3.798, 1.193, 1.987], [8.219, 4.709, 1.605], [4.304, 8.346, 1.671], [3.198, 0.76, 9.289], [3.946, 0.027, 6.811], [7.619, 2.929, 9.615], [1.198, 1.149, 0.785], [10.032, 9.699, 2.831], [6.215, 10.044, 5.454], [3.798, 5.905, 1.642], [0.726, 0.582, 6.066], [9.517, 2.431, 2.41], [1.971, 7.388, 0.078], [4.962, 2.65, 7.957]], "O": [[6.052, 10.087, 2.775], [4.19, 1.805, 4.683], [5.573, 4.173, 0.72], [5.344, 6.654, 3.718], [0.058, 7.789, 4.6], [8.516, 9.232, 6.736], [8.048, 1.109, 4.158], [3.847, 9.549, 4.074], [3.087, 3.287, 0.494], [0.045, 2.761, 7.753], [9.096, 7.222, 2.003], [1.89, 5.585, 5.006], [4.817, 7.557, 6.108], [3.572, 7.945, 8.347], [0.143, 3.873, 0.154], [4.563, 4.991, 5.808], [3.862, 5.366, 9.188], [0.882, 8.313, 7.37], [9.25, 5.312, 6.597], [1.999, 7.888, 2.843], [7.35, 3.85, 7.225], [10.046, 0.075, 8.696], [0.933, 3.212, 5.202], [6.879, 2.662, 2.371], [0.617, 4.728, 2.844], [8.457, 6.245, 9.608], [1.731, 1.222, 3.497], [1.968, 5.79, 7.739], [7.306, 1.213, 7.66], [2.841, 3.562, 3.392], [2.557, 2.423, 7.111], [6.106, 8.951, 7.915], [6.55, 6.816, 1.348], [8.11, 3.702, 4.605], [6.947, 5.922, 5.584], [7.804, 8.518, 3.838]], "Sc": [[1.493, 9.287, 4.224], [9.003, 4.613, 8.656], [9.75, 1.898, 9.567], [3.606, 4.267, 7.278], [0.696, 6.588, 6.192], [1.725, 9.324, 9.31]], "Si": [[7.904, 4.677, 5.893], [9.795, 4.012, 1.729], [3.197, 2.005, 3.394], [6.653, 2.626, 8.173], [7.042, 3.566, 1.006], [7.093, 9.933, 4.01], [5.147, 6.897, 2.135], [4.625, 8.612, 7.317], [4.038, 4.616, 0.58], [9.305, 8.256, 3.247], [8.117, 2.532, 3.439], [0.476, 1.05, 2.337], [4.58, 0.335, 5.274], [3.761, 1.424, 7.86], [2.743, 6.617, 8.901], [7.057, 9.889, 6.952], [2.795, 7.364, 1.576], [2.852, 1.636, 0.578], [1.563, 4.304, 4.125], [4.486, 9.795, 2.49], [5.377, 6.264, 5.285], [10.056, 9.646, 7.116], [8.09, 6.341, 1.074], [0.966, 2.196, 6.489]]}}, "structure_relaxed_by_dft": {"cubic_cell_side_angstrom": 10.113, "positions_angstrom": {"N": [[3.802, 1.197, 1.984], [8.211, 4.691, 1.657], [4.305, 8.346, 1.658], [3.184, 0.767, 9.281], [3.932, 0.022, 6.8], [7.618, 2.947, 9.613], [1.21, 1.145, 0.802], [10.064, 9.69, 2.848], [6.206, 10.022, 5.457], [3.807, 5.908, 1.646], [0.712, 0.587, 6.074], [9.515, 2.42, 2.407], [1.968, 7.384, 0.08], [4.956, 2.65, 7.96]], "O": [[6.052, 10.08, 2.778], [4.192, 1.805, 4.693], [5.576, 4.168, 0.715], [5.344, 6.682, 3.719], [0.055, 7.784, 4.601], [8.503, 9.236, 6.748], [8.044, 1.104, 4.145], [3.84, 9.549, 4.058], [3.085, 3.295, 0.496], [0.052, 2.762, 7.76], [9.118, 7.211, 2.01], [1.885, 5.591, 4.987], [4.834, 7.569, 6.108], [3.593, 7.942, 8.355], [0.127, 3.862, 0.152], [4.573, 5.008, 5.815], [3.84, 5.351, 9.187], [0.873, 8.318, 7.341], [9.249, 5.29, 6.594], [2.007, 7.875, 2.846], [7.337, 3.865, 7.238], [10.044, 0.083, 8.696], [0.919, 3.222, 5.197], [6.865, 2.629, 2.362], [0.637, 4.719, 2.821], [8.467, 6.219, 9.64], [1.738, 1.226, 3.514], [1.994, 5.827, 7.702], [7.291, 1.227, 7.649], [2.853, 3.567, 3.407], [2.563, 2.43, 7.087], [6.097, 8.975, 7.934], [6.565, 6.809, 1.349], [8.092, 3.68, 4.614], [6.961, 5.926, 5.567], [7.818, 8.528, 3.827]], "Sc": [[1.507, 9.278, 4.2], [8.998, 4.614, 8.663], [9.75, 1.9, 9.553], [3.596, 4.281, 7.266], [0.681, 6.573, 6.182], [1.7, 9.347, 9.343]], "Si": [[7.897, 4.661, 5.898], [9.791, 3.996, 1.727], [3.205, 2.002, 3.4], [6.645, 2.636, 8.172], [7.039, 3.563, 1.019], [7.086, 9.932, 4.008], [5.157, 6.906, 2.126], [4.63, 8.615, 7.322], [4.041, 4.615, 0.581], [9.315, 8.249, 3.251], [8.105, 2.53, 3.428], [0.488, 1.058, 2.361], [4.572, 0.322, 5.264], [3.751, 1.428, 7.85], [2.749, 6.625, 8.905], [7.049, 9.896, 6.965], [2.798, 7.369, 1.569], [2.857, 1.644, 0.575], [1.563, 4.304, 4.116], [4.491, 9.794, 2.477], [5.393, 6.279, 5.275], [10.049, 9.65, 7.115], [8.1, 6.319, 1.11], [0.958, 2.192, 6.48]]}}, "run_times": ["a learned potential's quench at 7 K/ps in LAMMPS, 4 melts to a run, 4 runs (397 to 402 atoms): 3,613 to 6,089 s each on 4 vCPUs (AMD EPYC, Intel Xeon).", "a learned potential's quench of 6 small cells in LAMMPS (80 atoms): 269 s on 4 vCPUs (AMD EPYC).", "r²SCAN relaxation, 6 runs (77 to 80 atoms): 16 to 42 s each on 16 vCPUs (AMD EPYC, Intel Xeon).", "r²SCAN single point, 6 runs (77 to 80 atoms): 7 to 13 s each on 16 vCPUs (AMD EPYC).", "HSE06 single point, 6 runs (77 to 80 atoms): 14 to 35 s each on 16 vCPUs (AMD EPYC)."]}